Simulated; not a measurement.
{"reaction": "Al(CH3CH(CH3)O)(CH3)2 + SiH(OSiH3)3 → Al(Si(OSiH3)3)(CH3CH(CH3)O)(CH3) + CH4", "site": "SiH(OSiH3)3 stands for a hydride. The surface is silica.", "what": "Exchange. It breaks Al–C and H–Si, and makes Al–Si and H–C.", "abbreviations": {"CH3CH(CH3)O": "isopropoxide"}, "about": "In area-selective deposition, unwanted growth often starts at a few sites or flaws of the surface that should stay bare. This is one first reaction at such a site, of a precursor, a fragment of one, an inhibitor, a co-reactant or a by-product. The second reactant is a small molecule that stands for one site of a surface, and its other groups only cap the bonds that would go on into the solid. It's free in the gas, so it lacks the solid's stiffness, crowding and neighbouring sites, and a cap that bends round and binds can set a value or a trend. Each molecule is taken as a monomer, though some dimerise, as many of Al's do. The entropies and rates are those of two free molecules, so they don't give a chance of sticking to a surface. The reaction was listed by rule, so the same pair may react faster in another way, and its molecules may never have been made. A complex may be held by a cap, and needn't be the lowest. Formulas show which atoms were joined at the start, and no multiple bonds.", "method": {"program": "PySCF 2.15.1, in Gaussian basis sets with density fitting. Elements beyond Kr have scalar-relativistic core potentials, and lighter ones no relativity.", "search": "The learned potential OrbMol-v2 searched each molecule's shapes, conformers and spins. It sought the path from random guesses with the bonds half made, and by drawing the free molecules together, and followed each saddle down on both sides. Isomers of one complex are taken to interconvert freely.", "structures": "The lowest few forms of each molecule and the lowest path's saddles were relaxed in ωB97X-D3(BJ), in def2-TZVP with def2-SVP on C and H. So were that path's intermediates, and the reactants' complex and the deepest one where the potential binds them by over 34 kJ/mol, in one whole spin. That functional also gave the harmonic vibrations (by finite differences), the dipoles, the Mayer bond orders and the Hirshfeld charges, whose free atoms are spherical, spin-restricted Hartree–Fock ones.", "energies": "Single points on those structures in def2-TZVPD, with no counterpoise correction. ωB97M-V is the main method, and each molecule has the spin that is lowest in it. Open shells are unrestricted, and so is a singlet saddle, pair's complex or molecule with a partly filled d shell, where ωB97X-D3(BJ) finds that lower. Those states were tested for stability only in that functional, from which the others start. The d⁰ molecules of Cr, Ru and Os were tested too, unless a doubt says otherwise, but are taken as open shells only where all four functionals prefer that by 8 kJ/mol or more, since exact exchange favours it. Other singlet molecules are restricted and untested. r²SCAN has no exact exchange, and usually puts barriers too low. Spin–orbit coupling is left out, but for the levels of free O, OH and halogen atoms, which are from separate first-order PBE0 runs in our DFT code.", "thermal_terms": "Ideal gases at 1 bar, of rigid rotors with unscaled harmonic vibrations, each in one conformer. The entropy of modes under about 100 cm⁻¹ is damped by Grimme's formula. All the methods share these terms.", "rates": "Transition-state theory from the free reactants over each saddle, with Eckart's tunnelling. That is in series with their meeting, as hard spheres 5 Å across, and with the products' parting, by detailed balance with such a meeting (or for a single product, with its falling apart at kT/h). They're forward rates, in the limit of high pressure, with any complex in a steady state. An error of 10 kJ/mol changes one eightfold at 300 °C. The shared entropies' error can be tenfold too, and isn't in the spread."}, "known_errors": ["Against measurements on small molecules, ωB97M-V missed three of our five marks. Its reaction enthalpies are off by 7 kJ/mol on average (8%) in 27 cases with no transition metal, which passed, and by 20 (24%) in 14 with one, which missed. Its 16 rates of abstraction are off threefold on average, which passed. Its 12 other rates are off twentyfold, and their changes between like cases by 106%, which missed. The worst are its only two of transition metals: Ti(NMe2)4 with NH3 is ten million times too slow, for no known reason, and Fe(CO)4 with H2, which changes spin, 20,000 times too fast. Its 20 activation energies are off by 7 kJ/mol (42%), which missed. In that order CCSD(T), which lacks that Ti case, is off by 6%, 16%, elevenfold, eightfold and 21%. Four more cases have no calculated rate. Nearly all the rates are of silanes and germanes, and none is of Mo, W, Ru, Rh or Ir, nor of an exchange between centres, a silylation, an addition to an oxo or a transfer of O.", "In 47 random cases with a rate, most of them small, a separate search from other random starts gave one over ten times higher in 1 (2%), by 300,000 times, and over ten times lower in 2.", "DFT refines only the potential's lowest saddle for a stage, unless that fails. ", "No site's model was checked against a measurement on a surface. So a small difference between two sites may be chance."], "molecules": {"Al(CH3CH(CH3)O)(CH3)2": {"spin": "singlet", "reacting_bonds": ["Al–C 1.95 Å, order 1.08"], "charges_e": ["Al +0.61"], "dipole_D": 0.99, "symmetry_number": 1}, "SiH(OSiH3)3": {"spin": "singlet", "reacting_bonds": ["H–Si 1.47 Å, order 0.97"], "dipole_D": 0.9, "symmetry_number": 3}, "Al(Si(OSiH3)3)(CH3CH(CH3)O)(CH3)": {"spin": "singlet", "reacting_bonds": ["Al–Si 2.44 Å, order 0.85"], "charges_e": ["Al +0.48"], "dipole_D": 0.93, "symmetry_number": 1}, "CH4": {"spin": "singlet", "reacting_bonds": ["H–C 1.10 Å, order 1.00"], "dipole_D": 0.0, "symmetry_number": 12}}, "reaction_enthalpy_at_298_K_kJ_mol": {"ωB97M-V": 11.5, "PW6B95-D3(BJ)": -2.5, "PBE0-D3(BJ)": -4.1, "r²SCAN-D4": 4.5, "range": "15.6 kJ/mol, of values near zero", "signs": "differ"}, "of_which_zero_point_kJ_mol": 4.0, "reaction_entropy_at_298_K_J_mol_K": -63.5, "ωB97M-V_reaction_free_energy_at_1_bar_kJ_mol": {"100 °C": 35.4, "200 °C": 42.1, "300 °C": 48.8, "400 °C": 55.7}, "paths": [{"whole_spin": "singlet", "tries": 200, "path": "The lowest that one search found. A lower one may exist.", "another_search": "Those tries were in two searches, and the other's path is 1.7 powers of ten slower at 300 °C in ωB97M-V.", "stages": [{"saddle_between": "the reactants' complex and the products' complex, by descents on the potential, whose saddle is like this one", "imaginary_mode_cm-1": "1192i", "enthalpy_over_the_free_reactants_at_298_K_kJ_mol": {"ωB97M-V": 135.5, "PW6B95-D3(BJ)": 123.6, "PBE0-D3(BJ)": 117.8, "r²SCAN-D4": 117.2, "range": "18.3 kJ/mol, 15% of their mean size", "signs": "agree"}, "of_which_zero_point_kJ_mol": -1.0, "entropy_at_298_K_J_mol_K": -221.5, "parting": ["Al–C 2.15 Å, order 0.64", "H–Si 1.87 Å, order 0.50"], "forming": ["Al–Si 3.02 Å, order 0.00", "H–C 1.36 Å, order 0.41"], "other_bonds_between_the_two": ["Al–H 2.11 Å, order 0.12", "Al–O 1.86 Å, order 0.64"], "charge_on_the_first_reactants_atoms_e": 0.1, "structure_Å": "Al 0.00 0.00 0.00; C -0.89 0.21 -1.71; H -1.99 0.26 -1.58; H -0.58 1.13 -2.22; H -0.69 -0.64 -2.39; C 2.09 -0.09 -0.51; H 2.30 0.44 -1.45; H 1.70 -1.10 -0.78; H 3.03 -0.30 0.02; C 1.04 -1.02 2.98; H 0.42 -0.19 3.35; H 1.87 -0.60 2.39; H 1.47 -1.54 3.85; C 0.20 -1.97 2.12; H -0.63 -2.35 2.75; C 1.02 -3.16 1.63; H 1.88 -2.82 1.04; H 1.39 -3.76 2.47; H 0.40 -3.81 0.99; O -0.39 -1.30 1.03; Si 1.71 2.37 4.39; H 2.15 3.65 5.02; H 0.73 1.71 5.28; H 2.89 1.48 4.21; O 1.00 2.69 2.95; Si 1.26 2.41 1.33; H 1.86 0.94 0.35; O -0.29 1.53 1.01; Si -1.69 1.75 1.92; H -1.56 1.11 3.25; H -1.92 3.20 2.06; H -2.78 1.11 1.15; O 0.94 3.86 0.62; Si 0.16 5.29 0.89; H -1.16 5.27 0.22; H -0.03 5.53 2.34; H 0.98 6.38 0.31"}], "lowest_complexes_found": [{"what": "the reactants' complex", "enthalpy_over_the_free_reactants_at_298_K_kJ_mol": {"ωB97M-V": -96.0, "PW6B95-D3(BJ)": -100.3, "PBE0-D3(BJ)": -98.4, "r²SCAN-D4": -95.0, "range": "5.3 kJ/mol, 5% of their mean size", "signs": "agree"}, "entropy_at_298_K_J_mol_K": -229.7, "parting": ["Al–C 1.95 Å, order 1.15", "H–Si 1.47 Å, order 0.97"], "forming": ["Al–Si 3.24 Å, order 0.00", "H–C 3.64 Å, order 0.00"], "other_bonds_between_the_two": ["Al–O 1.89 Å, order 0.56", "O–Si 1.91 Å, order 0.58"], "charge_on_the_first_reactants_atoms_e": 0.05}]}], "rates": {"°C": [100, 200, 300, 400], "log10_rate_constant_cm3_per_molecule_and_s": {"ωB97M-V": [-36.4, -32.3, -29.6, -27.6], "PW6B95-D3(BJ)": [-34.8, -31.0, -28.5, -26.7], "PBE0-D3(BJ)": [-34.0, -30.4, -28.0, -26.2], "r²SCAN-D4": [-33.9, -30.3, -27.9, -26.2], "range": [2.5, 2.0, 1.7, 1.4]}, "ωB97M-V_log10_chance_per_collision": [-26.9, -22.8, -20.1, -18.2], "ωB97M-V_limited_at_300_°C_by": "a saddle", "ωB97M-V_tunnelling_factor_at_the_highest_saddle": [2.9, 1.9, 1.5, 1.3]}, "doubts": ["Some of these results are doubtful; see the notes after them."], "notes_on_the_results": {"doubts": ["The highest saddle is also held by another of the model's groups (Al–O 1.86 Å, order 0.64). Unless that is a neighbouring group of the site itself, a surface may not offer it, so the saddle may lie too low."]}, "run_times": ["search over shapes, conformers and spins, with the learned potential OrbMol-v2, 3 runs (5 to 20 atoms): 9 to 73 s each on 4 vCPUs (AMD EPYC, Intel Xeon).", "ωB97X-D3(BJ) relaxations and vibrations, and single points in four functionals, in PySCF, 2 runs (17 to 20 atoms): 726 to 1,118 s each on 8 vCPUs (AMD EPYC).", "search over shapes, conformers and spins, with the learned potential OrbMol-v2 (32 atoms): 96 s on 16 vCPUs (Intel Xeon).", "ωB97X-D3(BJ) relaxations and vibrations, and single points in four functionals, in PySCF (32 atoms): 3,376 s on 32 vCPUs (AMD EPYC).", "ωB97X-D3(BJ) relaxations and vibrations, and single points in four functionals, in PySCF (5 atoms): 15 s on 4 vCPUs (AMD EPYC).", "search for a reaction's path, with the learned potential OrbMol-v2, 2 runs (37 atoms): 2,279 to 2,564 s each on 16 vCPUs (AMD EPYC).", "ωB97X-D3(BJ) saddle search and vibrations, and single points in four functionals, in PySCF, 2 runs (37 atoms): 4,356 to 5,504 s each on 32 vCPUs (AMD EPYC, Intel Xeon).", "ωB97X-D3(BJ) relaxation of a complex, its vibrations, and single points in four functionals, in PySCF, 2 runs (37 atoms): 4,874 to 6,346 s each on 32 vCPUs (AMD EPYC, Intel Xeon)."]}